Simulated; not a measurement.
{"subject": "a clean grain boundary", "material": "TaC (rock salt)", "boundary": "Σ9 (114)[1-10] symmetric tilt boundary", "method": "Plane-wave PAW DFT in our DFT code, at 0 K, without vibrations or spin–orbit coupling. The cell is a periodic bicrystal of 96 atoms, with two equivalent boundaries about 13 Å apart. r²SCAN relaxed its atoms (to 0.01 eV/Å, from a shaken start in place of the program's test for saddles) and its third vector, with the other two held at r²SCAN's bulk lattice. The boundary's energy is the bicrystal's excess over the perfect crystal, on the same k-points in the plane. The work of separation is the energy to part one boundary into two faces in 2 times its repeat, so it has no plastic work and no larger reconstruction. The faces are as the cut leaves them, and may keep part of the boundary. They may also be rough, or rebuild within that repeat as they relax. r²SCAN relaxed the faces on a coarser mesh, and their energy is on one as fine as the bicrystal's. Wherever its k-points in the plane aren't the bicrystal's, the work counts from a further single point of the bicrystal on them. The values in PBEsol and RPBE are single points on r²SCAN's structures, scaled evenly to each method's own bulk volume. The bicrystal's mesh has 84 k-points, a Gaussian smearing of 0.15 eV is extrapolated to none, and the smooth cutoff's middle is 450 eV in r²SCAN, 450 eV in PBEsol and 450 eV in RPBE. The search for lower electronic states was on for these energies.", "search": "Potentials only proposed the structures. 1,441 trials, many with annealing, varied the grains' slide and the boundary's number of atoms, in repeats of up to 2 coincidence cells, at the crystal's own composition. Most ran on the learned potential NEP89, and the learned potential PET-MAD ranked the best. The first two searches, which were independent, ended on the same energy. r²SCAN relaxed 5 candidates, and this is the lowest that ended soundly, or the simplest within 0.003 J/m² plus 0.7% of it. The cut is the weaker in r²SCAN of the two weakest that the potential found in 702 trials, in the boundary's own repeat and a larger one. It tried flat and wavy cuts, and others from annealing which side each atom goes to, on a fitted count of broken bonds.", "lab_check": "Our energies of conducting compounds' boundaries have no lab check, as we found no usable measurement.", "our_tests": "These are of samples from all our crystals. Of 62 boundaries searched again, about three times as long and from other seeds, 4 fell by 3 to 5% in energy and no other by over 1%. In 30, grains 1.7 times as thick changed the energy by 1.3% on average (at most 6.5%), and the excess volume by 0.03 Å (10% of its mean). Relaxing 13 again, with no symmetry and the program's own tolerances and test for saddles, left 12 within 0.5%, while one grain of the other transformed. On six, VASP's r²SCAN was within 3% of our DFT code's in the work of separation, and in the energy within 4%, or 0.003 J/m² for a twin of 0.02.", "doubts": ["Its work of separation is an upper bound, as a larger repeat or a further search may find a weaker cut."], "geometry": {"relation": "The upper grain is the lower one turned by 180° about the boundary's normal.", "disorientation_deg": 38.9, "lower_grain's_directions": {"x": "[1-10]", "y": "[22-1]"}, "r²SCAN_lattice_constants_A": [4.462, 4.462, 4.462], "in_series": ["symmetric tilt about [1-10], at 38.9° (the tilt angle, which is 0° on (001))", "the misorientation of the (114) twin, on other planes through [1-10], at 0° (the plane's inclination to (114))"]}, "boundary_energy_J_m2": {"r²SCAN": 2.154, "PBEsol": 2.144, "RPBE": 1.916}, "work_of_separation_J_m2": {"r²SCAN": 3.0, "PBEsol": 3.34, "RPBE": 2.41}, "agreement": "The methods agree on the sign of the boundary's energy, and span 11% of r²SCAN's value. The methods agree on the sign of the work of separation, and span 31% of r²SCAN's value.", "r²SCAN_plain_faces": {"about": "r²SCAN relaxed the perfect crystal's slab, 14 Å thick or more and in its smallest repeat, at the flat cut on this plane that the potential found weakest. Where the grains' planes differ, it's the mean of their two slabs. The work to those faces is the work of that cleaving less the boundary's energy.", "work_of_cleaving_the_perfect_crystal_J_m2": 5.33, "work_of_separation_to_those_faces_J_m2": 3.18}, "r²SCAN_form": {"about": "A bond joins unlike atoms within 2.79 Å, so any between like atoms go uncounted. An atom is disturbed if its nearest shells, of twelve or more atoms, lie, as a root mean square, over a tenth of the shortest bond from their places in either grain. A hole's radius is the distance from its middle to the nearest nucleus. Counts are for one boundary.", "excess_volume_A3_per_A2": 0.37, "repeat_in_coincidence_cells": 1, "repeat's_area_A2": 42.2, "the_boundary's_plane_is": "a glide plane", "disturbed_atoms_per_nm2": 52.1, "net_bonds_missing_per_nm2": 14.2, "bonds_cut_in_separation_per_nm2": 16.6, "shortest_distances_A": {"bicrystal": {"C–C": 1.49, "C–Ta": 2.07, "Ta–Ta": 2.93}, "bulk": {"C–C": 3.16, "C–Ta": 2.23, "Ta–Ta": 3.16}}, "roomiest_hole's_radius_A": {"bicrystal": 2.09, "bulk": 1.93}}, "r²SCAN_sites": {"about": "The 12 most disturbed of the boundary's unlike sites, and then the bulk's.", "columns": ["element", "height_over_the_boundary_A", "in_each_repeat", "bonds", "shortest_bond_A", "mean_bond_A", "voronoi_volume_A3", "bader_charge_e"], "rows": [["C", 0.76, 2, 5, 2.27, 2.38, 11.7, -1.27], ["Ta", 1.18, 2, 5, 2.12, 2.26, 12.6, 1.63], ["Ta", 0.58, 2, 5, 2.15, 2.22, 12.5, 1.62], ["C", 1.68, 2, 5, 2.29, 2.34, 11.2, -1.4], ["C", 0.97, 2, 6, 2.17, 2.21, 10.8, -2.02], ["C", 1.43, 2, 5, 2.14, 2.22, 13.3, -1.88], ["Ta", 2.43, 2, 7, 2.26, 2.29, 11.7, 1.83], ["Ta", 1.54, 2, 5, 2.07, 2.22, 12.5, 1.93], ["Ta", 2.22, 2, 5, 2.09, 2.19, 12.2, 1.81], ["C", 3.1, 2, 6, 2.12, 2.21, 10.7, -2.02], ["C", 2.64, 2, 6, 2.15, 2.2, 10.7, -2.03], ["C", 3.53, 2, 6, 2.07, 2.21, 10.8, -2.04], ["Ta", "bulk", null, 6, 2.23, 2.23, 11.1, 2.01], ["C", "bulk", null, 6, 2.23, 2.23, 11.1, -2.01]]}, "r²SCAN_other_forms": [{"repeat_in_coincidence_cells": 2, "boundary_energy_J_m2": 2.376, "excess_volume_A3_per_A2": 0.29}, {"repeat_in_coincidence_cells": 1, "boundary_energy_J_m2": 2.432, "excess_volume_A3_per_A2": 0.39}], "r²SCAN_structure": {"about": "The relaxed bicrystal, in Cartesian Å. One boundary lies at z = 12.99, and the other at about 0.", "cell": [[3.155, 0.0, 0.0], [0.0, 13.386, 0.0], [0.0, 0.0, 25.982]], "atoms": ["Ta 0.79 2.81 0.58", "C 2.37 8.58 0.76", "C 2.37 4.31 0.97", "Ta 2.37 11.29 1.18", "C 0.79 12.71 1.43", "Ta 0.79 5.76 1.54", "C 2.37 7.41 1.68", "Ta 2.37 0.65 2.22", "Ta 0.79 8.93 2.43", "C 0.79 2.17 2.64", "Ta 2.37 3.64 3.09", "C 2.37 10.40 3.10", "C 0.79 5.18 3.53", "Ta 0.79 11.86 3.69", "Ta 2.37 6.71 4.06", "C 2.37 13.37 4.21", "C 0.79 8.19 4.57", "Ta 0.79 1.49 4.73", "Ta 2.37 9.65 5.14", "C 2.37 2.96 5.24", "Ta 0.79 4.50 5.60", "C 0.79 11.14 5.75", "C 2.37 5.98 6.15", "Ta 2.37 12.65 6.26", "Ta 0.79 7.43 6.73", "C 0.79 0.72 6.84", "C 2.37 8.94 7.24", "Ta 2.37 2.20 7.39", "C 0.79 3.74 7.76", "Ta 0.79 10.43 7.85", "Ta 2.37 5.20 8.26", "C 2.37 11.89 8.42", "C 0.79 6.71 8.78", "Ta 0.79 13.36 8.93", "Ta 2.37 8.22 9.31", "C 2.37 1.51 9.46", "C 0.79 9.68 9.89", "Ta 0.79 3.05 9.90", "C 2.37 4.53 10.35", "Ta 2.37 11.15 10.56", "Ta 0.79 6.04 10.77", "C 0.79 12.67 11.32", "Ta 2.37 0.94 11.45", "C 2.37 7.37 11.56", "Ta 0.79 8.79 11.81", "C 0.79 2.39 12.02", "C 0.79 11.50 12.23", "Ta 2.37 3.89 12.41", "Ta 2.37 10.58 13.57", "C 0.79 4.80 13.75", "C 0.79 9.08 13.97", "Ta 0.79 2.09 14.17", "C 2.37 0.68 14.42", "Ta 2.37 7.63 14.53", "C 0.79 5.97 14.67", "Ta 0.79 12.74 15.21", "Ta 2.37 4.46 15.42", "C 2.37 11.22 15.63", "Ta 0.79 9.74 16.08", "C 0.79 2.99 16.10", "C 2.37 8.20 16.52", "Ta 2.37 1.53 16.68", "Ta 0.79 6.67 17.06", "C 0.79 0.01 17.20", "C 2.37 5.20 17.56", "Ta 2.37 11.90 17.72", "Ta 0.79 3.73 18.13", "C 0.79 10.43 18.23", "Ta 2.37 8.89 18.59", "C 2.37 2.25 18.74", "C 0.79 7.41 19.14", "Ta 0.79 0.73 19.25", "Ta 2.37 5.96 19.73", "C 2.37 12.67 19.83", "C 0.79 4.44 20.23", "Ta 0.79 11.19 20.38", "C 2.37 9.65 20.75", "Ta 2.37 2.96 20.84", "Ta 0.79 8.18 21.25", "C 0.79 1.49 21.41", "C 2.37 6.68 21.77", "Ta 2.37 0.02 21.92", "Ta 0.79 5.17 22.30", "C 0.79 11.88 22.45", "C 2.37 3.70 22.88", "Ta 2.37 10.33 22.89", "C 0.79 8.86 23.34", "Ta 0.79 2.23 23.55", "Ta 2.37 7.34 23.76", "C 2.37 0.72 24.31", "Ta 0.79 12.45 24.44", "C 0.79 6.02 24.55", "Ta 2.37 4.60 24.80", "C 2.37 11.00 25.01", "C 2.37 1.89 25.22", "Ta 0.79 9.50 25.40"]}, "run_times": ["search for the boundary's low forms, on the learned potential NEP89 (in LAMMPS) and the learned potential PET-MAD, 2 runs: 937 to 1,033 s each on 16 vCPUs (AMD EPYC, Intel Xeon).", "r²SCAN relaxation of the bulk, in our DFT code (2 atoms): 16 s on 16 vCPUs (AMD EPYC).", "r²SCAN relaxation of one form of the boundary, with single points of it and of the perfect crystal, in our DFT code, 3 runs (88 to 96 atoms): 572 to 1,583 s each on 16 vCPUs (AMD EPYC, Intel Xeon).", "r²SCAN relaxation of one form of the boundary, with single points of it and of the perfect crystal, in our DFT code (184 atoms): 3,690 s on 32 vCPUs (Intel Xeon).", "r²SCAN relaxation of one form of the boundary, with single points of it and of the perfect crystal, in our DFT code (100 atoms): 47 s on one H100.", "r²SCAN single points of the bicrystal and the perfect crystal, in our DFT code, 3 runs (50 to 184 atoms): 76 to 103 s each on one H100.", "search for the weakest cut, on the learned potential PET-MAD, 2 runs (96 to 192 atoms): 76 to 113 s each on 16 vCPUs (Intel Xeon).", "r²SCAN relaxation and single point of the cleaved cell, in our DFT code, 5 runs (54 to 192 atoms): 41 to 196 s each on one H100.", "search for the weakest cut, by annealing on broken bonds and then on the learned potential PET-MAD, 2 runs (96 to 192 atoms): 146 to 230 s each on 16 vCPUs (Intel Xeon).", "r²SCAN single point of the bicrystal, on the k-points of its wider cleaved cell, in our DFT code (96 atoms): 30 s on one H100.", "PBEsol relaxation of the bulk, in our DFT code (2 atoms): 16 s on 16 vCPUs (AMD EPYC).", "PBEsol single points of the bicrystal and the perfect crystal, in our DFT code (50 atoms): 44 s on one H100.", "PBEsol single point of the cleaved cell, in our DFT code (192 atoms): 103 s on one H100.", "PBEsol single point of the bicrystal, on the k-points of its wider cleaved cell, in our DFT code (96 atoms): 23 s on one H100.", "RPBE relaxation of the bulk, in our DFT code (2 atoms): 18 s on 16 vCPUs (AMD EPYC).", "RPBE single points of the bicrystal and the perfect crystal, in our DFT code (96 atoms): 42 s on one H100.", "RPBE single point of the cleaved cell, in our DFT code (192 atoms): 91 s on one H100.", "RPBE single point of the bicrystal, on the k-points of its wider cleaved cell, in our DFT code (96 atoms): 24 s on one H100.", "search for the perfect crystal's weakest flat cut, on the learned potential PET-MAD (54 atoms): 55 s on 8 vCPUs (AMD EPYC)."]}